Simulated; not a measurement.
{"material": "Fd-3m LiZn(111) on P2₁/c Bi₂O₃(010)", "family": "metals on semiconductors and insulators", "design": {"substrate": "Bi2O3", "film": "LiZn", "fit": 1}, "method": "One abrupt interface between two stoichiometric slabs in vacuum, at 0 K, with the film strained to the substrate. Indices are on the axes of each space group's standard setting. Each crystal was relaxed beforehand in r²SCAN+rVV10 in VASP. The learned potential PET-MAD ranked its faces and endings, and with D3 chose the arrangement, and but for magnetic metals and some other magnets set the film's thinning and inner displacements and each slab's far face, which DFT holds as they are. r²SCAN+rVV10 in our DFT code (PAW, 480 eV, dipole correction) relaxed up to 6 Å on each side of the interface, and the same atoms of each slab alone, for up to three pairs of endings. The values are those of the pair with the highest work of separation less the cost of its two cuts, which is the potential's less what the bare slabs gain in DFT. Band edges are those of the unstrained bulk crystals in HSE06, plus any spin–orbit shift, lined up by the atoms' potentials in each slab's middle, and followed to the interface along any field there. The spin–orbit shifts of Bi₂O₃ are HSE06's own, on that build. They're how far the whole zone's edges move, against the mean potential, when the coupling is turned on.", "check_against_measurements": {"summary": "The barriers were compared with published measurements on 249 pairs, whatever face was measured and with a pair's two barriers related by its measured gap, and were 0.45 eV off for electrons and 0.53 for holes (root mean square), with the largest misses on wide gaps. Their differences between two substrates under one metal beat predicting none, though for electrons only narrowly without the gaps of over 5 eV, but those between two metals on one substrate didn't: they were 0.44 eV off against 0.38, though 70% of those measured at 0.2 eV or more had the right sign. The works were compared with those of 62 pairs, mostly from liquid drops on ceramics or glass and then raised by 28% (the median by which the solid metals' calculated surface energies exceed their liquids' measured surface tensions), and were 0.76 J/m² too high on average, most of all on nitrides, SiC and diamond, and their differences were worse than predicting none (1.04 against 0.54 J/m²). The dipole is unchecked. Where two metals' barriers were calculated to differ by 0.65 eV or more, the measured difference was typically a third of that, so a ranking of metals is the calculation's, and may not hold in real contacts. The 25 electron barriers that were calculated at 0.6 eV or less, with 1.5 eV or more for holes, were 0.5 eV too low on average. About a fifth of the library was added after this comparison: most of its magnets, ordered alloys and semimetals, every crystal of over 24 atoms, and those with Pr, Nd or a noble gas. Eleven electron barriers with those metals, seven of them Cr's, were then 0.77 eV off, or 0.43 without Cr on BN, which was 2.2 eV too low. Three more were stopped unfinished.", "properties": {"electron barrier": {"bar": "missed, with an error in a change of substrate of 0.63 eV, against a bar of 0.40 and 1.31 for predicting no change", "least_change_taken_as_resolved": "0.65 eV"}, "hole barrier": {"bar": "missed, with an error in a change of substrate of 0.80 eV, against a bar of 0.40 and 1.71 for predicting no change", "least_change_taken_as_resolved": "0.8 eV"}}, "failed": {"a barrier's change between two metals on one substrate": "an error of 0.44 eV, against a bar of 0.40 and 0.38 for predicting no change", "work of separation": "an error in a change of 1.04 J/m², against a bar of 0.45 and 0.54 for predicting no change"}}, "known_limit": "Against measurements of liquid metals on crystals with a gap, this method's works of separation did worse than predicting no change. They are those of ideal, clean faces, and can be many times the measured ones, above all on diamond, SiC and nitrides.", "warnings": ["Nothing tests how far the two crystals would react in time, or whether this interface could be grown. Other faces, endings or oxygen contents can give very different values."], "caution": "Some of these results are doubtful; see the notes after them.", "substrate": {"formula": "Bi2O3", "space_group": "P2_1/c", "lattice_lengths_A": [5.869, 8.058, 7.445], "face": "(010)", "cells_in_the_ending": 1, "outer_planes_before_relaxing": "BiO, BiO₂ at 1.3 Å, BiO₂ at 2.0 Å", "on_the_relaxed_bare_face": "each element's outermost atom lies at a depth of 0.0 Å for O and 0.1 Å for Bi", "hse06_gap_eV": 2.94, "r2scan_rvv10_gap_without_spin_orbit_coupling_eV": 2.6, "spin_orbit_coupling_included": true, "bare_ionisation_energy_eV": 5.73, "bare_electron_affinity_eV": 2.79}, "film": {"formula": "LiZn", "space_group": "Fd-3m", "lattice_lengths_A": [6.076, 6.076, 6.076], "face": "(111)", "cells_in_the_ending": 1, "outer_planes_before_relaxing": "Li, Zn at 0.9 Å, Zn at 1.8 Å, Li at 2.6 Å", "on_the_relaxed_bare_face": "each element's outermost atom lies at a depth of 0.0 Å for Li and 1.2 Å for Zn", "note": "The lattice lengths are the unstrained crystal's, and the bare levels the strained film's.", "bare_work_function_eV": 2.97}, "fit": "5 cells of LiZn(111) on 2 of Bi₂O₃(010), with [1-21] along [001], in 80.6 Å² and 180 atoms; the film is strained by +4.3% and −3.3% in the plane and +0.4% along its normal", "values": {"electron_barrier_eV": 1.23, "hole_barrier_eV": 1.71, "work_of_separation_J_per_m2": 1.66, "shortest_distance_across_A": 1.84, "interface_dipole_eV": -1.05}, "standard_errors": {}, "definitions": {"electron_barrier_eV": "The substrate's conduction edge less the Fermi level.", "hole_barrier_eV": "The Fermi level less the substrate's valence edge.", "work_of_separation_J_per_m2": "The energy to part the interface into two relaxed slabs, with the film still strained.", "shortest_distance_across_A": "The shortest distance between an atom of the substrate and one of the film.", "interface_dipole_eV": "How far joining raises the film's levels against the substrate's, from where a common vacuum level puts them."}, "search": ["the learned potential PET-MAD, with D3's dispersion, relaxed 32 placings, and has a work of separation of 1.62 J/m² for this one", "Bi₂O₃ ends, before relaxing and in one cell of its face, in BiO, BiO₂ at 1.3 Å, BiO₂ at 2.0 Å", "LiZn ends, before relaxing and in one cell of its face, in Li, Zn at 0.9 Å, Zn at 1.8 Å, Li at 2.6 Å"], "other_endings": [], "bonding": "shortest distance across 1.84 Å (Li–O, the film's atom first); contacts within 1.17 times their covalent radii and 0.7 Å of both atoms' shortest: Li–O 14.9 per nm² at 1.84–2.18 Å, Zn–O 2.5 per nm² at 1.87–1.95 Å, Zn–Bi 7.4 per nm² at 2.68–2.94 Å, Li–Bi 1.2 per nm² at 2.89 Å", "structure": {"cell_A": [[2.871, 6.869, 0.0], [-8.868, 6.869, 0.0], [0.0, 0.0, 48.0]], "symbols": "O Bi O Bi O O Bi O Bi O O Bi O Bi O O Bi O Bi O O Bi O Bi O O Bi O Bi O O Bi O Bi O O Bi O Bi O O Bi O Bi O O Bi O Bi O O Bi O Bi O O Bi O Bi O O Bi O Bi O O Bi O Bi O O Bi O Bi O O Bi O Bi O O Bi O Bi O O Bi O Bi O O Bi O Bi O O Bi O Bi O Li Zn Zn Li Li Zn Zn Li Li Zn Zn Li Li Zn Zn Li Li Zn Zn Li Li Zn Zn Li Li Zn Zn Li Li Zn Zn Li Li Zn Zn Li Li Zn Zn Li Li Zn Zn Li Li Zn Zn Li Li Zn Zn Li Li Zn Zn Li Li Zn Zn Li Li Zn Zn Li Li Zn Zn Li Li Zn Zn Li Li Zn Zn Li Li Zn Zn Li", "substrate_atoms": 100, "positions_from_the_learned_potential_A": [[0.53, 4.81, 7.14], [2.36, 5.8, 7.21], [-2.49, 4.24, 8.2], [0.43, 8.69, 8.34], [-1.5, 6.9, 8.48], [1.58, 6.76, 8.95], [-0.53, 4.85, 8.97], [-0.56, 2.51, 9.09], [-2.48, 7.73, 10.15], [-0.49, 8.89, 10.21], [-2.01, 5.47, 11.16], [-3.91, 4.39, 11.26], [0.96, 6.01, 12.36], [0.82, 8.4, 12.38], [0.05, 3.36, 12.49], [-3.05, 3.51, 13.0], [-0.94, 5.33, 13.12], [-1.09, 7.73, 13.13], [0.92, 2.51, 14.25], [-1.03, 1.42, 14.37], [0.41, 4.86, 15.15], [2.35, 5.94, 15.27], [-2.52, 4.29, 16.39], [-2.38, 1.9, 16.4], [-1.61, 6.95, 16.52], [1.49, 6.79, 17.03], [-0.62, 4.97, 17.14], [-0.47, 2.58, 17.16], [-2.48, 7.8, 18.28], [-0.53, 8.88, 18.39], [-1.97, 5.45, 19.18], [-3.91, 4.36, 19.3], [0.96, 6.01, 20.42], [0.82, 8.4, 20.43], [0.05, 3.36, 20.55], [-3.05, 3.51, 21.06], [-0.97, 5.35, 21.15], [-1.09, 7.73, 21.13], [0.89, 2.5, 22.29], [-1.12, 1.45, 22.54], [0.45, 4.7, 23.23], [2.38, 6.01, 23.41], [-2.79, 4.23, 24.67], [0.4, 8.6, 24.54], [-1.5, 6.8, 24.16], [1.33, 6.66, 25.18], [-0.72, 5.02, 25.04], [-0.54, 2.45, 25.56], [-2.46, 6.03, 27.66], [-0.22, 8.76, 26.72], [-5.34, 4.81, 7.14], [-3.51, 5.8, 7.21], [-5.48, 11.11, 8.2], [-5.44, 8.69, 8.34], [-7.37, 6.9, 8.48], [-4.29, 6.76, 8.95], [-3.53, 11.72, 8.97], [-3.56, 9.38, 9.09], [-8.35, 7.73, 10.15], [-6.36, 8.89, 10.21], [-5.0, 12.34, 11.16], [-6.91, 11.26, 11.26], [-4.91, 6.01, 12.36], [-5.05, 8.4, 12.38], [-2.95, 10.22, 12.49], [-6.05, 10.38, 13.0], [-6.81, 5.33, 13.12], [-6.96, 7.73, 13.13], [-2.08, 9.38, 14.25], [-4.03, 8.29, 14.37], [-5.46, 4.86, 15.15], [-3.52, 5.94, 15.27], [-5.52, 11.16, 16.39], [-5.38, 8.77, 16.4], [-7.48, 6.95, 16.52], [-4.38, 6.79, 17.03], [-3.62, 11.84, 17.14], [-3.47, 9.44, 17.16], [-8.35, 7.8, 18.28], [-6.4, 8.88, 18.39], [-4.97, 12.32, 19.18], [-6.91, 11.23, 19.3], [-4.91, 6.01, 20.42], [-5.05, 8.4, 20.43], [-2.95, 10.22, 20.55], [-6.05, 10.38, 21.06], [-6.82, 5.36, 21.15], [-6.95, 7.7, 21.17], [-2.0, 9.4, 22.28], [-3.97, 8.3, 22.44], [-5.59, 4.85, 23.3], [-3.52, 6.02, 23.4], [-5.62, 11.34, 24.73], [-5.28, 8.97, 24.23], [-7.51, 7.04, 24.47], [-4.55, 7.0, 24.96], [-6.43, 4.98, 25.22], [-3.54, 9.62, 25.24], [-7.95, 7.93, 26.39], [-6.13, 9.17, 26.52], [-1.77, 6.04, 40.86], [-3.41, 7.87, 39.66], [-0.93, 8.34, 39.19], [-1.91, 6.05, 38.18], [-3.54, 7.89, 37.17], [-1.06, 8.36, 36.45], [-2.06, 6.08, 35.55], [-3.65, 7.91, 34.67], [-1.11, 8.36, 33.79], [-2.07, 6.07, 32.91], [-3.68, 7.92, 32.05], [-1.22, 8.51, 31.14], [-2.14, 6.13, 30.44], [-3.9, 7.81, 29.46], [-1.09, 8.63, 28.49], [-3.74, 3.62, 26.3], [-2.4, 10.16, 40.86], [-4.03, 12.0, 39.66], [-4.42, 5.59, 39.19], [-2.53, 10.18, 38.18], [-4.17, 12.01, 37.17], [-4.55, 5.61, 36.45], [-2.69, 10.2, 35.55], [-4.27, 12.03, 34.67], [-4.6, 5.62, 33.79], [-2.69, 10.2, 32.91], [-4.34, 11.99, 31.99], [-4.73, 5.62, 31.26], [-2.91, 10.18, 29.98], [-4.64, 11.9, 29.09], [-5.08, 5.56, 28.65], [-3.93, 8.19, 26.38], [-6.52, 11.53, 40.86], [0.71, 6.5, 39.66], [-8.54, 6.97, 39.19], [-6.65, 11.55, 38.18], [0.58, 6.52, 37.17], [-8.68, 6.98, 36.45], [-6.81, 11.57, 35.55], [0.47, 6.53, 34.67], [-8.72, 6.99, 33.79], [-6.81, 11.57, 32.91], [0.37, 6.58, 32.1], [-0.01, 0.09, 31.32], [1.87, 4.64, 30.01], [0.28, 6.64, 29.59], [2.67, 6.99, 28.87], [-1.45, 2.58, 27.28], [-5.9, 7.41, 40.86], [-7.53, 9.25, 39.66], [-5.05, 9.72, 39.19], [-6.03, 7.43, 38.18], [-7.67, 9.27, 37.17], [-5.18, 9.73, 36.45], [-6.19, 7.45, 35.55], [-7.77, 9.28, 34.67], [-5.23, 9.74, 33.79], [-6.19, 7.45, 32.91], [-7.79, 9.24, 32.09], [-5.35, 9.69, 31.09], [-6.5, 7.3, 30.13], [0.78, 2.38, 29.53], [-5.63, 9.44, 28.49], [-6.47, 11.02, 26.38], [-1.15, 1.92, 40.86], [-2.78, 3.75, 39.66], [-0.3, 4.22, 39.19], [-1.28, 1.93, 38.18], [-2.92, 3.77, 37.17], [-0.43, 4.24, 36.45], [-1.44, 1.95, 35.55], [-3.02, 3.79, 34.67], [-0.48, 4.24, 33.79], [-1.44, 1.95, 32.91], [-3.05, 3.83, 32.11], [-0.52, 4.22, 31.39], [-1.63, 2.03, 30.23], [-3.22, 3.94, 29.57], [-0.57, 4.38, 28.97], [0.56, 6.98, 26.96]], "relaxed_positions_A": [[0.53, 4.81, 7.14], [2.36, 5.8, 7.21], [-2.49, 4.24, 8.2], [0.43, 8.69, 8.34], [-1.5, 6.9, 8.48], [1.58, 6.76, 8.95], [-0.53, 4.85, 8.97], [-0.56, 2.51, 9.09], [-2.48, 7.73, 10.15], [-0.49, 8.89, 10.21], [-2.01, 5.47, 11.16], [-3.91, 4.39, 11.26], [0.96, 6.01, 12.36], [0.82, 8.4, 12.38], [0.05, 3.36, 12.49], [-3.05, 3.51, 13.0], [-0.94, 5.33, 13.12], [-1.09, 7.73, 13.13], [0.92, 2.51, 14.25], [-1.03, 1.42, 14.37], [0.41, 4.86, 15.15], [2.35, 5.94, 15.27], [-2.52, 4.29, 16.39], [-2.38, 1.9, 16.4], [-1.61, 6.95, 16.52], [1.49, 6.79, 17.03], [-0.62, 4.97, 17.14], [-0.47, 2.58, 17.16], [-2.48, 7.8, 18.28], [-0.53, 8.88, 18.39], [-1.97, 5.45, 19.18], [-3.91, 4.36, 19.3], [0.96, 6.01, 20.42], [0.82, 8.4, 20.43], [0.05, 3.36, 20.55], [-3.05, 3.51, 21.06], [-0.94, 5.31, 21.17], [-1.08, 7.76, 21.19], [0.97, 2.48, 22.32], [-1.07, 1.44, 22.54], [0.2, 4.52, 23.23], [2.43, 5.93, 23.48], [-2.91, 4.24, 24.51], [0.36, 8.55, 24.26], [-1.67, 6.76, 24.21], [1.16, 6.67, 25.02], [-0.86, 4.92, 25.02], [-1.12, 2.51, 25.64], [-2.88, 5.71, 27.63], [-0.79, 8.49, 26.63], [-5.34, 4.81, 7.14], [-3.51, 5.8, 7.21], [-5.48, 11.11, 8.2], [-5.44, 8.69, 8.34], [-7.37, 6.9, 8.48], [-4.29, 6.76, 8.95], [-3.53, 11.72, 8.97], [-3.56, 9.38, 9.09], [-8.35, 7.73, 10.15], [-6.36, 8.89, 10.21], [-5.0, 12.34, 11.16], [-6.91, 11.26, 11.26], [-4.91, 6.01, 12.36], [-5.05, 8.4, 12.38], [-2.95, 10.22, 12.49], [-6.05, 10.38, 13.0], [-6.81, 5.33, 13.12], [-6.96, 7.73, 13.13], [-2.08, 9.38, 14.25], [-4.03, 8.29, 14.37], [-5.46, 4.86, 15.15], [-3.52, 5.94, 15.27], [-5.52, 11.16, 16.39], [-5.38, 8.77, 16.4], [-7.48, 6.95, 16.52], [-4.38, 6.79, 17.03], [-3.62, 11.84, 17.14], [-3.47, 9.44, 17.16], [-8.35, 7.8, 18.28], [-6.4, 8.88, 18.39], [-4.97, 12.32, 19.18], [-6.91, 11.23, 19.3], [-4.91, 6.01, 20.42], [-5.05, 8.4, 20.43], [-2.95, 10.22, 20.55], [-6.05, 10.38, 21.06], [-6.83, 5.38, 21.16], [-6.99, 7.71, 21.05], [-2.12, 9.4, 22.3], [-4.05, 8.34, 22.43], [-5.64, 4.95, 23.29], [-3.57, 5.99, 23.24], [-5.59, 11.43, 24.89], [-5.06, 9.04, 24.66], [-7.56, 7.05, 24.2], [-4.45, 6.91, 24.96], [-6.4, 5.54, 25.16], [-3.14, 9.59, 25.13], [-8.13, 8.68, 26.76], [-5.7, 9.27, 26.79], [-1.88, 5.82, 40.96], [-3.51, 7.66, 39.76], [-1.03, 8.12, 39.29], [-2.01, 5.83, 38.28], [-3.65, 7.67, 37.27], [-1.16, 8.14, 36.55], [-2.17, 5.86, 35.65], [-3.75, 7.69, 34.77], [-1.21, 8.14, 33.89], [-2.17, 5.86, 33.01], [-3.78, 7.67, 32.18], [-1.33, 8.24, 31.16], [-2.15, 5.87, 30.43], [-3.91, 7.55, 29.63], [-1.39, 8.25, 28.47], [-4.4, 3.3, 25.8], [-2.5, 9.94, 40.96], [-4.14, 11.78, 39.76], [-4.53, 5.38, 39.29], [-2.64, 9.96, 38.28], [-4.27, 11.79, 37.27], [-4.66, 5.39, 36.55], [-2.79, 9.98, 35.65], [-4.38, 11.81, 34.77], [-4.71, 5.4, 33.89], [-2.79, 9.98, 33.01], [-4.47, 11.8, 32.18], [-4.88, 5.39, 31.31], [-3.01, 9.94, 30.2], [-4.67, 11.8, 29.57], [-5.28, 5.33, 28.76], [-2.44, 7.86, 25.58], [-6.62, 11.31, 40.96], [0.61, 6.28, 39.76], [-8.65, 6.75, 39.29], [-6.76, 11.33, 38.28], [0.47, 6.3, 37.27], [-8.78, 6.76, 36.55], [-6.91, 11.35, 35.65], [0.37, 6.32, 34.77], [-8.83, 6.77, 33.89], [-6.92, 11.35, 33.01], [0.28, 6.34, 32.14], [-0.11, -0.1, 31.29], [1.79, 4.45, 30.17], [0.31, 6.37, 29.55], [2.7, 6.75, 28.67], [-2.24, 2.71, 27.11], [-6.0, 7.19, 40.96], [-7.63, 9.03, 39.76], [-5.15, 9.5, 39.29], [-6.13, 7.21, 38.28], [-7.77, 9.05, 37.27], [-5.28, 9.51, 36.55], [-6.29, 7.23, 35.65], [-7.87, 9.06, 34.77], [-5.33, 9.52, 33.89], [-6.29, 7.23, 33.01], [-7.91, 9.04, 32.16], [-5.44, 9.46, 31.17], [-6.53, 7.24, 30.18], [0.66, 2.2, 29.61], [-5.22, 9.42, 28.59], [-6.22, 11.12, 26.62], [-1.25, 1.7, 40.96], [-2.89, 3.53, 39.76], [-0.4, 4.0, 39.29], [-1.39, 1.71, 38.28], [-3.02, 3.55, 37.27], [-0.54, 4.02, 36.55], [-1.54, 1.74, 35.65], [-3.13, 3.57, 34.77], [-0.58, 4.02, 33.89], [-1.54, 1.73, 33.01], [-3.17, 3.6, 32.18], [-0.63, 3.99, 31.36], [-1.76, 1.78, 30.27], [-3.36, 3.65, 29.62], [-0.67, 4.16, 28.8], [0.55, 7.06, 26.75]], "largest_force_eV_per_A": 0.072}, "notes_on_the_results": {"warnings": ["The joined cell has rearranged, moving an atom of Bi in Bi₂O₃ by 2.5 Å and an atom of Li in LiZn by 4.5 Å, and another search could end elsewhere.", "The crystals have begun to react or mix, and the values include that. These atoms have lost at least half of their shortest bonds to their own crystal, and are bonded to the other: 1 Bi of Bi₂O₃ (from O to Zn), 2 O of Bi₂O₃ (from Bi to Li) and 1 Li of LiZn (from Li to O).", "The comparison with measurements had no search of the whole zone, and took every spin–orbit shift from r²SCAN, so it doesn't test how the edges of Bi₂O₃ are found here."]}, "run_times": ["structure search with the learned potential PET-MAD and D3 (180 atoms): 601 s on 16 vCPUs (AMD EPYC).", "r²SCAN+rVV10 potentials and edges of a bulk crystal in our DFT code (20 atoms): 8 s on 16 vCPUs (AMD EPYC).", "HSE06 band edges of a bulk crystal in our DFT code (20 atoms): 19 s on 60 vCPUs (Intel Xeon).", "r²SCAN+rVV10 relaxation of a slab in our DFT code, 4 runs (80 to 180 atoms): 52 to 954 s each on 16 vCPUs (AMD EPYC).", "r²SCAN+rVV10 single point of a slab in our DFT code (180 atoms): 420 s on 60 vCPUs (Intel Xeon).", "r²SCAN+rVV10 single point of a slab in our DFT code, 2 runs (80 to 100 atoms): 121 to 133 s each on 16 vCPUs (AMD EPYC).", "HSE06 band edges of Bi₂O₃, at listed points and over the zone, in our DFT code (20 atoms): 18 s on 16 vCPUs (AMD EPYC).", "HSE06 band edges of Bi₂O₃ over the zone, without and with spin–orbit coupling, each started from r²SCAN, in our DFT code (20 atoms): 169 s on 16 vCPUs (Intel Xeon)."]}